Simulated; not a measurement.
{"formula": "EuPa2O6", "space_group": "P-3m1", "property": "magnetic ground state among collinear orders", "method": {"name": "r²SCAN", "program": "dft", "known_error": "On compounds whose moments are Eu's in our tests, it told rightly whether a magnet has a net moment or is an antiferromagnet in 40 of 65, gave a net moment to 25 of the 51 antiferromagnets, and gave moments to all 6 that have no magnetic order. Its competing phases and elements may have used any of our builds. Put on one zero, their energies agreed within 0.13 meV per atom in nine of ten, but about one magnetic run in fifty ended in another state."}, "notes": ["The moments are spins alone, and a site's is that within a sphere whose radius is about 0.4 of its atom's shortest bond.", "A label such as O2 counts that element's sites, in the structure's order.", "The values with spin–orbit coupling rest on a further run, with no atom moved and the spins started along c. All the others leave it out.", "The polarisation is averaged over about 0.1 eV.", "Few compounds of Pa have been made, so a missing competing phase is likelier than usual.", "r²SCAN can make the volume of a compound of divalent Eu 5% too small.", "r²SCAN can choose the wrong magnetic order in a metal."], "caution": "Some of these results are doubtful; see the notes after them.", "values": {"magnetic_order": "ferromagnetic", "kind_of_order_is_decided_in_this_method": false, "net_moment_μB_per_formula_unit": 7.0, "magnetisation_T": 0.66, "site_moments_μB": {"Eu": 6.45, "Pa": 0.15, "O2": -0.03}, "spin_polarisation_at_fermi_level_percent": 95, "whole_band_gap_of_the_insulating_spin_eV": 3.81, "with_spin_orbit": {"sizes_of_spin_moments_μB": {"Eu": 6.4}, "net_spin_moment_μB_per_formula_unit": 6.82}, "without_it_on_the_same_k_points": {"sizes_of_spin_moments_μB": {"Eu": 6.45}, "net_spin_moment_μB_per_formula_unit": 7.0}, "list_of_orders": [{"order": "parallel spins", "energy_meV_per_magnetic_atom": 0}, {"order": "spins opposed in 2/3 of the Eu–Eu pairs at 3.91 Å, 2/3 at 6.77 Å and all at 9.33 Å", "energy_meV_per_magnetic_atom": 2.5}, {"order": "spins opposed in 2/3 of the Eu–Eu pairs at 3.91 Å, 1/3 at 6.77 Å and all at 9.33 Å", "energy_meV_per_magnetic_atom": 2.5}, {"order": "spins opposed in 2/3 of the Eu–Eu pairs at 3.91 Å, 2/3 at 6.77 Å and none at 9.33 Å", "energy_meV_per_magnetic_atom": 2.6}]}, "structure": {"cell": {"a": 3.907, "c": 9.327}, "sites": [["Eu", "1a", 0, 0, 0], ["Pa", "2d", "1/3", "2/3", 0.3316], ["O", "2c", 0, 0, 0.2758], ["O", "2d", "1/3", "2/3", 0.1092], ["O", "2d", "1/3", "2/3", 0.5806]], "relaxed_in": "r²SCAN", "starting_structure": "a guess, made by putting other elements into a known structure and scaling its cell"}, "ground_state": {"method": "r²SCAN", "program": "dft", "energy_above_hull_meV_per_atom": 13}, "notes_on_the_results": {"notes": ["By their coarse meshes of k-points, the list's energies can be several meV off.", "The crystal lies 13 meV per atom above another structure of this formula, one built by analogy in space group Immm.", "The magnetic order is undecided, since the lowest states are too close to rank with confidence. One of them has opposed spins and no net moment, and the values are for another.", "This is the lowest state found from nine collinear starts. The list's distances and energies, per Eu, are from rougher runs with fewer k-points, on the structure relaxed from parallel spins. With the full k-points, and relaxed only where that promised a gain, the best other state lies 2.3 meV per Eu higher. The list leaves out further states, from +6.4 up.", "It is a half-metal, with its gap in the minority spin. The polarisation's average reaches an edge of that gap, so the polarisation isn't a half-metal's 100% in the other spin, and the crystal may only be near one. r²SCAN puts europium's filled 4f states too high, which often closes a gap, and then makes its magnetic order and spin polarisation unreliable. In that functional the crystal's electrons nearly fill whole bands, so the real one may well be a semiconductor.", "Spin–orbit coupling takes the ground state's density of states at the Fermi level from 0.64 to 0.90 per eV per atom. So large a change may come from a sharp peak, and is then unreliable."]}}